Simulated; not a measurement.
{"material": "Cmc2₁ K₂Se₃(110) on Fm-3m PbSe(111)", "family": "junctions of semiconductors and insulators", "design": {"substrate": "PbSe", "film": "K2Se3", "fit": 1}, "method": "One abrupt interface between two stoichiometric slabs in vacuum, at 0 K, with the film strained to the substrate. Indices are on the axes of each space group's standard setting. Each crystal was relaxed beforehand in r²SCAN+rVV10 in VASP. The learned potential PET-MAD ranked its faces and endings, and with D3 chose the arrangement, and but for magnetic metals and some other magnets set the film's thinning and inner displacements and each slab's far face, which DFT holds as they are. r²SCAN+rVV10 in our DFT code (PAW, 480 eV, dipole correction) relaxed up to 6 Å on each side of the interface, and the same atoms of each slab alone, for up to three pairs of endings. The values are those of the pair with the highest work of separation less the cost of its two cuts, which is the potential's less what the bare slabs gain in DFT. Band edges are those of the unstrained bulk crystals in HSE06, plus any spin–orbit shift, lined up by the atoms' potentials in each slab's middle, and followed to the interface along any field there. The spin–orbit shifts of PbSe are HSE06's own, on that build. They're how far the whole zone's edges move, against the mean potential, when the coupling is turned on. The spin–orbit shifts of K₂Se₃ are from r²SCAN in VASP.", "check_against_measurements": {"summary": "The valence offsets were compared with published measurements on 103 pairs, whatever face was measured, and the conduction offsets on 40, many of them derived from measured gaps. They were 0.91 and 0.93 eV off (root mean square). Half of the valence offsets were within 0.38 eV, but 19 missed by over 1 eV, and the worst by 3.9 eV. Sorted afterwards, those with a face that is said to be made neutral by a partly filled plane, or with a warning of a field, did no better than predicting no change, and those with a gap of over 6 eV were about 1.2 eV off. The work and the dipole are unchecked. About a fifth of the library was added after this comparison: most of its magnets, ordered alloys and semimetals, every crystal of over 24 atoms, and those with Pr, Nd or a noble gas.", "properties": {"valence offset": {"bar": "missed, with a mean error in a change of 0.92 eV, against a bar of 0.35 and 1.76 for predicting no change", "least_change_taken_as_resolved": "0.95 eV"}, "conduction offset": {"bar": "missed, with a mean error in a change of 0.70 eV, against a bar of 0.35 and 1.42 for predicting no change", "least_change_taken_as_resolved": "0.95 eV"}}}, "known_limit": "Our DFT code often warns that a k-mesh, which is shifted off Γ, lacks the crystal's symmetry. For 107 bulk crystals with that warning, the HSE06 gaps were within 0.1 eV of VASP's. Its effect on the slabs is untested.", "warnings": ["Nothing tests how far the two crystals would react in time, or whether this interface could be grown. Other faces, endings or oxygen contents can give very different values."], "caution": "Some of these results are doubtful; see the notes after them.", "substrate": {"formula": "PbSe", "space_group": "Fm-3m", "lattice_lengths_A": [6.145, 6.145, 6.145], "face": "(111)", "cells_in_the_ending": 2, "outer_planes_before_relaxing": "Pb, Se₂ at 1.8 Å", "on_the_relaxed_bare_face": "each element's outermost atom lies at a depth of 0.0 Å for Pb and 1.3 Å for Se", "hse06_gap_eV": 0.15, "r2scan_rvv10_gap_without_spin_orbit_coupling_eV": 0.57, "spin_orbit_coupling_included": true, "bare_ionisation_energy_eV": 4.07, "bare_electron_affinity_eV": 3.92}, "film": {"formula": "K2Se3", "space_group": "Cmc2_1", "lattice_lengths_A": [7.626, 10.361, 7.578], "face": "(110)", "cells_in_the_ending": 1, "outer_planes_before_relaxing": "KSe, Se at 1.3 Å, KSe at 2.0 Å", "on_the_relaxed_bare_face": "each element's outermost atom lies at a depth of 0.0 Å for Se and 0.2 Å for K", "note": "The lattice lengths are the unstrained crystal's, and the bare levels the strained film's.", "hse06_gap_eV": 1.48, "r2scan_rvv10_gap_without_spin_orbit_coupling_eV": 0.92, "spin_orbit_coupling_included": true, "bare_ionisation_energy_eV": 4.68, "bare_electron_affinity_eV": 3.19}, "fit": "2 cells of K₂Se₃(110) on 6 of PbSe(111), with [001] along [11-2], in 98.1 Å² and 164 atoms; the film is strained by +1.3% and −0.7% in the plane and +0.0% along its normal", "values": {"valence_offset_eV": -0.92, "conduction_offset_eV": 0.41, "work_of_separation_J_per_m2": 0.42, "shortest_distance_across_A": 3.18, "interface_dipole_eV": -0.32, "alignment": "straddling (type I), with the lower conduction edge in PbSe and the higher valence edge in PbSe"}, "standard_errors": {}, "definitions": {"valence_offset_eV": "The film's valence edge less the substrate's.", "conduction_offset_eV": "The film's conduction edge less the substrate's.", "work_of_separation_J_per_m2": "The energy to part the interface into two relaxed slabs, with the film still strained.", "shortest_distance_across_A": "The shortest distance between an atom of the substrate and one of the film.", "interface_dipole_eV": "How far joining raises the film's levels against the substrate's, from where a common vacuum level puts them."}, "search": ["the learned potential PET-MAD, with D3's dispersion, relaxed 32 placings, and has a work of separation of 0.45 J/m² for this one", "PbSe(111) is made neutral by a partly filled outer plane, and ends, before relaxing and in 2 cells of its face, in Pb, Se₂ at 1.8 Å", "K₂Se₃ ends, before relaxing and in one cell of its face, in KSe, Se at 1.3 Å, KSe at 2.0 Å"], "other_endings": [], "bonding": "shortest distance across 3.18 Å (Se–Pb, the film's atom first); contacts within 1.17 times their covalent radii and 0.7 Å of both atoms' shortest: K–Se 4.1 per nm² at 3.20–3.49 Å", "structure": {"cell_A": [[-6.518, -3.763, 0.0], [6.518, -11.289, 0.0], [0.0, 0.0, 64.0]], "symbols": "Pb Se Se Pb Pb Se Se Pb Pb Se Se Pb Pb Se Se Pb Pb Se Se Pb Pb Se Se Pb Pb Se Se Pb Pb Se Se Pb Pb Se Se Pb Pb Se Se Pb Pb Se Se Pb Pb Se Se Pb Pb Se Se Pb Pb Se Se Pb Pb Se Se Pb Pb Se Se Pb Pb Se Se Pb Pb Se Se Pb Pb Se Se Pb Pb Se Se Pb Pb Se Se Pb K Se Se K Se Se K Se Se K K Se Se K Se Se K Se Se K K Se Se K Se Se K Se Se K K Se Se K Se Se K Se Se K K Se Se K Se Se K Se Se K K Se Se K Se Se K Se Se K K Se Se K Se Se K Se Se K K Se Se K Se Se K Se Se K", "substrate_atoms": 84, "positions_from_the_learned_potential_A": [[2.07, -8.84, 7.4], [0.06, -9.99, 8.9], [2.08, -6.32, 8.78], [4.33, -7.54, 10.71], [-0.06, -7.55, 10.58], [2.23, -8.75, 12.47], [-2.22, -8.81, 12.4], [-0.0, -10.03, 14.21], [2.17, -6.27, 14.21], [4.35, -7.53, 15.99], [-0.0, -7.53, 15.99], [2.17, -8.78, 17.76], [-2.17, -8.78, 17.76], [-0.0, -10.03, 19.53], [2.17, -6.27, 19.53], [4.35, -7.53, 21.31], [-0.0, -7.53, 21.31], [2.17, -8.78, 23.08], [-2.17, -8.78, 23.08], [-0.0, -10.03, 24.86], [2.17, -6.27, 24.86], [-2.15, -11.3, 26.69], [-0.05, -7.55, 26.56], [2.19, -8.8, 28.54], [-2.28, -8.86, 28.38], [-0.02, -10.05, 30.36], [2.1, -6.33, 30.14], [-0.16, -7.49, 31.64], [-0.1, -5.08, 7.4], [-2.11, -6.23, 8.9], [-0.09, -2.56, 8.78], [2.16, -3.78, 10.71], [-2.23, -3.79, 10.58], [0.05, -4.98, 12.47], [-4.4, -5.05, 12.4], [-2.17, -6.27, 14.21], [-0.0, -2.51, 14.21], [2.17, -3.76, 15.99], [-2.17, -3.76, 15.99], [-0.0, -5.02, 17.76], [-4.35, -5.02, 17.76], [-2.17, -6.27, 19.53], [-0.0, -2.51, 19.53], [2.17, -3.76, 21.31], [-2.17, -3.76, 21.31], [-0.0, -5.02, 23.08], [-4.35, -5.02, 23.08], [-2.17, -6.27, 24.86], [-0.0, -2.51, 24.86], [-4.28, -7.51, 26.62], [-2.2, -3.77, 26.57], [0.06, -5.02, 28.42], [-4.34, -4.96, 28.3], [-2.14, -6.17, 30.11], [-0.0, -2.52, 30.07], [-1.96, -3.72, 31.62], [-2.28, -1.32, 7.4], [2.24, -13.75, 8.9], [4.26, -10.09, 8.78], [-0.01, -0.01, 10.71], [2.11, -11.32, 10.58], [4.4, -12.51, 12.47], [-0.05, -12.57, 12.4], [2.17, -13.8, 14.21], [4.35, -10.03, 14.21], [-0.0, -0.0, 15.99], [2.17, -11.29, 15.99], [-2.17, -1.25, 17.76], [-0.0, -12.54, 17.76], [2.17, -13.8, 19.53], [4.35, -10.03, 19.53], [-0.0, -0.0, 21.31], [2.17, -11.29, 21.31], [-2.17, -1.25, 23.08], [-0.0, -12.54, 23.08], [-4.35, -2.51, 24.86], [4.35, -10.03, 24.86], [0.05, -14.99, 26.62], [2.14, -11.31, 26.55], [4.34, -12.46, 28.49], [-0.11, -12.63, 28.47], [-4.17, -2.52, 30.18], [4.26, -10.04, 30.2], [2.0, -11.42, 31.88], [1.03, -9.36, 56.39], [-0.06, -6.27, 56.6], [0.72, -4.45, 55.31], [-2.45, -7.23, 54.51], [-1.51, -10.51, 54.53], [-0.68, -4.42, 53.38], [1.78, -6.81, 53.35], [-0.62, -9.29, 52.68], [-2.59, -8.62, 51.48], [1.33, -2.63, 51.39], [-1.22, -5.74, 50.36], [1.42, -8.03, 50.27], [1.82, -5.98, 49.1], [-1.34, -8.9, 48.41], [-3.74, -6.59, 48.33], [0.29, -6.1, 47.27], [2.77, -8.46, 47.2], [-2.89, -5.29, 46.51], [-1.62, -10.3, 45.34], [2.3, -4.31, 45.25], [-0.25, -7.42, 44.22], [-0.87, -4.07, 44.13], [2.79, -7.66, 42.96], [-0.37, -10.58, 42.27], [-2.77, -8.27, 42.19], [1.26, -7.77, 41.13], [0.48, -4.5, 41.05], [-1.92, -6.96, 40.37], [-3.91, -6.33, 39.2], [3.27, -5.99, 39.11], [0.76, -9.12, 38.13], [0.09, -5.66, 37.9], [0.52, -3.67, 36.63], [-2.6, -6.63, 36.14], [-1.8, -10.1, 36.25], [2.31, -9.55, 34.78], [1.56, -6.29, 35.0], [-0.91, -8.83, 34.47], [-2.8, -8.21, 33.15], [4.27, -7.62, 32.54], [-2.23, -3.71, 56.39], [3.2, -11.91, 56.6], [3.98, -10.09, 55.31], [0.81, -12.88, 54.51], [-4.77, -4.86, 54.53], [2.58, -10.07, 53.38], [-1.48, -1.16, 53.35], [-3.88, -3.65, 52.68], [0.67, -14.26, 51.48], [4.59, -8.28, 51.39], [2.04, -11.38, 50.36], [-1.84, -2.39, 50.27], [5.08, -11.63, 49.1], [-4.59, -3.25, 48.41], [-0.48, -12.24, 48.33], [3.55, -11.74, 47.27], [-0.49, -2.82, 47.2], [0.37, -10.93, 46.51], [-4.88, -4.65, 45.34], [5.56, -9.96, 45.25], [3.0, -13.06, 44.22], [2.39, -9.71, 44.13], [-0.47, -2.02, 42.96], [-3.63, -4.93, 42.27], [0.48, -13.91, 42.19], [-2.0, -2.13, 41.13], [3.74, -10.14, 41.05], [1.33, -12.61, 40.37], [-0.65, -11.97, 39.2], [0.01, -0.35, 39.11], [-2.49, -3.46, 38.12], [3.36, -11.41, 37.94], [3.79, -9.39, 36.71], [0.62, -12.25, 36.18], [-4.97, -4.3, 36.01], [-0.84, -3.86, 34.6], [4.82, -11.91, 34.96], [-4.27, -2.9, 34.21], [0.19, -13.55, 33.14], [-5.0, -5.79, 32.88]], "relaxed_positions_A": [[2.07, -8.84, 7.4], [0.06, -9.99, 8.9], [2.08, -6.32, 8.78], [4.33, -7.54, 10.71], [-0.06, -7.55, 10.58], [2.23, -8.75, 12.47], [-2.22, -8.81, 12.4], [0.0, -10.03, 14.21], [2.17, -6.27, 14.21], [4.35, -7.53, 15.99], [0.0, -7.53, 15.99], [2.17, -8.78, 17.76], [-2.17, -8.78, 17.76], [0.0, -10.03, 19.53], [2.17, -6.27, 19.53], [4.35, -7.53, 21.31], [0.0, -7.53, 21.31], [2.17, -8.78, 23.08], [-2.17, -8.78, 23.08], [0.0, -10.03, 24.86], [2.17, -6.27, 24.86], [-2.15, -11.3, 26.69], [-0.05, -7.57, 26.59], [2.21, -8.78, 28.52], [-2.25, -8.83, 28.36], [-0.03, -10.05, 30.34], [2.1, -6.32, 30.14], [-0.12, -7.49, 31.62], [-0.1, -5.08, 7.4], [-2.11, -6.23, 8.9], [-0.09, -2.56, 8.78], [2.16, -3.78, 10.71], [-2.23, -3.79, 10.58], [0.05, -4.98, 12.47], [-4.4, -5.05, 12.4], [-2.17, -6.27, 14.21], [0.0, -2.51, 14.21], [2.17, -3.76, 15.99], [-2.17, -3.76, 15.99], [0.0, -5.02, 17.76], [-4.35, -5.02, 17.76], [-2.17, -6.27, 19.53], [0.0, -2.51, 19.53], [2.17, -3.76, 21.31], [-2.17, -3.76, 21.31], [0.0, -5.02, 23.08], [-4.35, -5.02, 23.08], [-2.17, -6.27, 24.86], [0.0, -2.51, 24.86], [-4.29, -7.52, 26.63], [-2.18, -3.76, 26.58], [0.07, -5.03, 28.41], [-4.33, -4.97, 28.27], [-2.16, -6.19, 30.14], [0.01, -2.53, 30.06], [-1.97, -3.72, 31.59], [-2.28, -1.32, 7.4], [2.24, -13.75, 8.9], [4.26, -10.09, 8.78], [-0.01, -0.01, 10.71], [2.11, -11.32, 10.58], [4.4, -12.51, 12.47], [-0.05, -12.57, 12.4], [2.17, -13.8, 14.21], [4.35, -10.03, 14.21], [0.0, 0.0, 15.99], [2.17, -11.29, 15.99], [-2.17, -1.25, 17.76], [0.0, -12.54, 17.76], [2.17, -13.8, 19.53], [4.35, -10.03, 19.53], [0.0, 0.0, 21.31], [2.17, -11.29, 21.31], [-2.17, -1.25, 23.08], [0.0, -12.54, 23.08], [-4.35, -2.51, 24.86], [4.35, -10.03, 24.86], [0.03, -15.01, 26.63], [2.11, -11.33, 26.61], [4.35, -12.48, 28.48], [-0.05, -12.6, 28.4], [-4.2, -2.54, 30.18], [4.23, -10.07, 30.24], [2.09, -11.38, 31.78], [1.02, -9.28, 56.39], [-0.07, -6.19, 56.6], [0.71, -4.37, 55.31], [-2.46, -7.15, 54.51], [-1.53, -10.43, 54.53], [-0.7, -4.35, 53.38], [1.76, -6.73, 53.35], [-0.63, -9.21, 52.68], [-2.6, -8.54, 51.48], [1.32, -2.56, 51.39], [-1.24, -5.66, 50.36], [1.41, -7.96, 50.27], [1.81, -5.91, 49.1], [-1.35, -8.82, 48.41], [-3.76, -6.51, 48.33], [0.28, -6.02, 47.27], [2.76, -8.39, 47.2], [-2.91, -5.21, 46.51], [-1.63, -10.22, 45.34], [2.28, -4.24, 45.25], [-0.27, -7.34, 44.22], [-0.88, -3.99, 44.13], [2.78, -7.58, 42.96], [-0.38, -10.5, 42.27], [-2.79, -8.19, 42.19], [1.25, -7.7, 41.13], [0.47, -4.42, 41.06], [-1.94, -6.89, 40.37], [-3.92, -6.25, 39.2], [3.25, -5.91, 39.11], [0.78, -9.08, 38.09], [0.1, -5.66, 37.92], [0.56, -3.66, 36.66], [-2.59, -6.58, 36.11], [-1.84, -10.04, 36.28], [2.31, -9.53, 34.84], [1.56, -6.28, 34.98], [-0.91, -8.82, 34.48], [-2.8, -8.23, 33.15], [4.32, -7.62, 32.51], [-2.24, -3.63, 56.39], [3.18, -11.84, 56.6], [3.97, -10.02, 55.31], [0.79, -12.8, 54.51], [-4.79, -4.78, 54.53], [2.56, -9.99, 53.38], [-1.5, -1.09, 53.35], [-3.89, -3.57, 52.68], [0.66, -14.19, 51.48], [4.57, -8.2, 51.39], [2.02, -11.31, 50.36], [-1.85, -2.31, 50.27], [5.07, -11.55, 49.1], [-4.61, -3.18, 48.41], [-0.5, -12.16, 48.33], [3.54, -11.66, 47.27], [-0.5, -2.74, 47.2], [0.35, -10.85, 46.51], [-4.89, -4.57, 45.34], [5.54, -9.88, 45.25], [2.99, -12.99, 44.22], [2.37, -9.64, 44.13], [-0.48, -1.94, 42.96], [-3.64, -4.86, 42.27], [0.47, -13.84, 42.19], [-2.01, -2.05, 41.13], [3.72, -10.06, 41.06], [1.32, -12.53, 40.37], [-0.66, -11.9, 39.2], [-0.01, -0.27, 39.11], [-2.46, -3.43, 38.07], [3.35, -11.38, 37.95], [3.81, -9.35, 36.73], [0.59, -12.21, 36.11], [-4.98, -4.25, 36.07], [-0.84, -3.87, 34.69], [4.79, -11.93, 34.97], [-4.34, -2.93, 34.19], [0.12, -13.7, 33.11], [-5.02, -5.78, 32.84]], "largest_force_eV_per_A": 0.076}, "notes_on_the_results": {"warnings": ["PbSe's bare levels, and so the dipole, are those of its partly filled plane, and may be far from a real surface's. So may the line-up, where the crystals hardly bond.", "Spin–orbit coupling may close or invert PbSe's gap, so its edges may be out by a few tenths of an eV.", "The comparison with measurements had no search of the whole zone, and took every spin–orbit shift from r²SCAN, so it doesn't test how the edges of PbSe are found here."]}, "run_times": ["structure search with the learned potential PET-MAD and D3 (164 atoms): 170 s on 16 vCPUs (AMD EPYC).", "r²SCAN+rVV10 potentials and edges of a bulk crystal in our DFT code, 2 runs (2 to 10 atoms): 4 to 14 s each on 16 vCPUs (AMD EPYC).", "HSE06 band edges of a bulk crystal in our DFT code, 2 runs (2 to 10 atoms): 6 to 18 s each on 16 vCPUs (AMD EPYC).", "r²SCAN+rVV10 relaxation of a slab in our DFT code, 3 runs (80 to 164 atoms): 167 to 834 s each on 16 vCPUs (Intel Xeon).", "r²SCAN+rVV10 single point of a slab in our DFT code, 3 runs (80 to 164 atoms): 78 to 685 s each on 16 vCPUs (AMD EPYC, Intel Xeon).", "HSE06 band edges of PbSe, at listed points and over the zone, in our DFT code (2 atoms): 9 s on 16 vCPUs (Intel Xeon).", "HSE06 band edges of PbSe over the zone, without and with spin–orbit coupling, each started from r²SCAN, in our DFT code (2 atoms): 41 s on 16 vCPUs (Intel Xeon).", "HSE06 band edges of K₂Se₃, at listed points and over the zone, in our DFT code (10 atoms): 20 s on 16 vCPUs (AMD EPYC)."]}